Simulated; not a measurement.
{"material": "F-43m AlSb(110) on R-3m CdCN₂(01-12)", "family": "junctions of semiconductors and insulators", "design": {"substrate": "CdCN2", "film": "AlSb", "fit": 1}, "method": "One abrupt interface between two stoichiometric slabs in vacuum, at 0 K, with the film strained to the substrate. Indices are on the axes of each space group's standard setting. Each crystal was relaxed beforehand in r²SCAN+rVV10 in VASP. The learned potential PET-MAD ranked its faces and endings, and with D3 chose the arrangement, and but for magnetic metals and some other magnets set the film's thinning and inner displacements and each slab's far face, which DFT holds as they are. r²SCAN+rVV10 in our DFT code (PAW, 480 eV, dipole correction) relaxed up to 6 Å on each side of the interface, and the same atoms of each slab alone, for up to three pairs of endings. The values are those of the pair with the highest work of separation less the cost of its two cuts, which is the potential's less what the bare slabs gain in DFT. Band edges are those of the unstrained bulk crystals in HSE06, plus any spin–orbit shift from r²SCAN in VASP, lined up by the atoms' potentials in each slab's middle, and followed to the interface along any field there.", "check_against_measurements": {"summary": "The valence offsets were compared with published measurements on 103 pairs, whatever face was measured, and the conduction offsets on 40, many of them derived from measured gaps. They were 0.91 and 0.93 eV off (root mean square). Half of the valence offsets were within 0.38 eV, but 19 missed by over 1 eV, and the worst by 3.9 eV. Sorted afterwards, those with a face that is said to be made neutral by a partly filled plane, or with a warning of a field, did no better than predicting no change, and those with a gap of over 6 eV were about 1.2 eV off. The work and the dipole are unchecked. About a fifth of the library was added after this comparison: most of its magnets, ordered alloys and semimetals, every crystal of over 24 atoms, and those with Pr, Nd or a noble gas.", "properties": {"valence offset": {"bar": "missed, with a mean error in a change of 0.92 eV, against a bar of 0.35 and 1.76 for predicting no change", "least_change_taken_as_resolved": "0.95 eV"}, "conduction offset": {"bar": "missed, with a mean error in a change of 0.70 eV, against a bar of 0.35 and 1.42 for predicting no change", "least_change_taken_as_resolved": "0.95 eV"}}}, "known_limit": "Our DFT code often warns that a k-mesh, which is shifted off Γ, lacks the crystal's symmetry. For 107 bulk crystals with that warning, the HSE06 gaps were within 0.1 eV of VASP's. Its effect on the slabs is untested.", "warnings": ["Nothing tests how far the two crystals would react in time, or whether this interface could be grown. Other faces, endings or oxygen contents can give very different values."], "substrate": {"formula": "CdCN2", "space_group": "R-3m", "lattice_lengths_A": [3.533, 3.533, 14.586], "face": "(01-12)", "cells_in_the_ending": 1, "outer_planes_before_relaxing": "N, CdC at 0.5 Å, N at 1.0 Å, N at 2.8 Å", "on_the_relaxed_bare_face": "each element's outermost atom lies at a depth of 0.0 Å for N, 0.3 Å for C and 0.4 Å for Cd", "hse06_gap_eV": 3.6, "r2scan_rvv10_gap_without_spin_orbit_coupling_eV": 2.73, "spin_orbit_coupling_included": true, "bare_ionisation_energy_eV": 5.7, "bare_electron_affinity_eV": 2.11}, "film": {"formula": "AlSb", "space_group": "F-43m", "lattice_lengths_A": [6.165, 6.165, 6.165], "face": "(110)", "cells_in_the_ending": 1, "outer_planes_before_relaxing": "AlSb, AlSb at 2.2 Å", "on_the_relaxed_bare_face": "each element's outermost atom lies at a depth of 0.0 Å for Sb and 0.8 Å for Al", "note": "The lattice lengths are the unstrained crystal's, and the bare levels the strained film's.", "hse06_gap_eV": 1.55, "r2scan_rvv10_gap_without_spin_orbit_coupling_eV": 1.45, "spin_orbit_coupling_included": true, "bare_ionisation_energy_eV": 5.17, "bare_electron_affinity_eV": 3.61}, "fit": "2 cells of AlSb(110) on 3 of CdCN₂(01-12), with [001] along [20-2-1], in 55.9 Å² and 128 atoms; the film is strained by +4.7% and −0.8% in the plane and −1.2% along its normal", "values": {"valence_offset_eV": 0.94, "conduction_offset_eV": -1.1, "work_of_separation_J_per_m2": 0.59, "shortest_distance_across_A": 1.88, "interface_dipole_eV": 0.41, "alignment": "straddling (type I), with the lower conduction edge in AlSb and the higher valence edge in AlSb"}, "standard_errors": {}, "definitions": {"valence_offset_eV": "The film's valence edge less the substrate's.", "conduction_offset_eV": "The film's conduction edge less the substrate's.", "work_of_separation_J_per_m2": "The energy to part the interface into two relaxed slabs, with the film still strained.", "shortest_distance_across_A": "The shortest distance between an atom of the substrate and one of the film.", "interface_dipole_eV": "How far joining raises the film's levels against the substrate's, from where a common vacuum level puts them."}, "search": ["the learned potential PET-MAD, with D3's dispersion, relaxed 32 placings, and has a work of separation of 0.50 J/m² for this one", "CdCN₂ ends, before relaxing and in one cell of its face, in N, CdC at 0.5 Å, N at 1.0 Å, N at 2.8 Å", "AlSb ends, before relaxing and in one cell of its face, in AlSb, AlSb at 2.2 Å"], "other_endings": [], "bonding": "shortest distance across 1.88 Å (Al–N, the film's atom first); contacts within 1.17 times their covalent radii and 0.7 Å of both atoms' shortest: Al–N 1.8 per nm² at 1.88 Å, Sb–Cd 3.6 per nm² at 2.91–3.08 Å", "structure": {"cell_A": [[3.533, 5.273, 0.0], [-7.066, 5.273, 0.0], [0.0, 0.0, 56.0]], "symbols": "N Cd C N N Cd C N N Cd C N N Cd C N N Cd C N N Cd C N N Cd C N N Cd C N N Cd C N N Cd C N N Cd C N N Cd C N N Cd C N N Cd C N N Cd C N N Cd C N N Cd C N N Cd C N N Cd C N N Cd C N N Cd C N Al Sb Al Sb Al Sb Al Sb Al Sb Al Sb Al Sb Al Sb Al Sb Al Sb Al Sb Al Sb Al Sb Al Sb Al Sb Al Sb Al Sb Al Sb Al Sb Al Sb Al Sb Al Sb", "substrate_atoms": 84, "positions_from_the_learned_potential_A": [[-1.76, 7.15, 7.13], [-3.53, 8.54, 7.53], [-1.76, 5.98, 7.44], [-5.3, 4.78, 7.78], [-3.53, 3.13, 9.88], [-5.3, 4.62, 10.22], [-3.53, 7.25, 10.29], [-3.53, 6.09, 10.7], [-5.3, 4.31, 12.58], [-3.53, 5.81, 13.05], [-1.77, 8.45, 13.05], [-1.77, 7.31, 13.53], [-0.0, 5.49, 15.4], [-1.77, 6.99, 15.87], [-3.53, 9.63, 15.87], [-3.53, 8.5, 16.35], [-1.77, 6.68, 18.22], [-3.53, 8.18, 18.7], [-1.77, 5.54, 18.7], [-5.3, 4.41, 19.17], [-3.53, 2.64, 21.07], [-5.28, 4.08, 21.52], [-3.54, 6.73, 21.56], [-3.55, 5.6, 22.04], [-1.81, 9.0, 24.1], [-3.62, 5.34, 24.45], [-1.45, 8.05, 24.78], [-1.04, 7.09, 25.42], [-5.3, 7.15, 7.13], [0.0, 3.27, 7.53], [-5.3, 5.98, 7.44], [1.77, 4.78, 7.78], [-3.53, 8.4, 9.88], [1.77, 4.62, 10.22], [-0.0, 1.98, 10.29], [0.0, 0.82, 10.7], [1.77, 4.31, 12.58], [0.0, 0.54, 13.05], [1.77, 3.17, 13.05], [-5.3, 7.31, 13.53], [-3.53, 5.49, 15.4], [-5.3, 6.99, 15.87], [-0.0, 4.36, 15.87], [0.0, 3.22, 16.35], [-5.3, 6.68, 18.22], [-0.0, 2.91, 18.7], [-5.3, 5.54, 18.7], [1.77, 4.41, 19.17], [-3.52, 7.86, 21.09], [1.76, 4.12, 21.46], [0.02, 1.47, 21.42], [0.04, 0.29, 21.76], [1.85, 3.95, 23.87], [-0.0, 0.16, 24.11], [1.78, 2.73, 24.08], [-5.36, 6.82, 24.25], [-1.76, 1.88, 7.13], [-3.53, 3.27, 7.53], [1.77, 5.98, 7.44], [-1.76, 4.78, 7.78], [-0.0, 3.13, 9.88], [-1.77, 4.62, 10.22], [-0.0, 7.25, 10.29], [0.0, 6.09, 10.7], [-1.77, 4.31, 12.58], [-0.0, 5.81, 13.05], [-1.77, 3.17, 13.05], [-1.77, 2.04, 13.53], [-0.0, 0.22, 15.4], [-1.77, 1.72, 15.87], [-3.53, 4.36, 15.87], [-3.53, 3.22, 16.35], [-1.77, 1.4, 18.22], [-3.53, 2.91, 18.7], [1.77, 5.54, 18.7], [-1.77, 4.41, 19.17], [-0.01, 2.64, 21.07], [-1.78, 4.15, 21.52], [-0.0, 6.77, 21.52], [-0.01, 5.63, 21.96], [-1.83, 4.03, 23.92], [0.08, 5.35, 24.29], [-1.76, 2.81, 24.2], [-1.7, 1.63, 24.43], [-1.29, 6.06, 48.09], [-0.27, 3.72, 48.87], [-1.0, 2.5, 46.6], [-0.14, 7.82, 46.5], [-1.02, 6.42, 44.36], [-0.17, 3.82, 44.38], [-1.02, 2.48, 42.21], [-0.16, 7.79, 42.22], [-1.02, 6.43, 40.06], [-0.16, 3.83, 40.06], [-1.02, 2.48, 37.91], [-0.16, 7.79, 37.91], [-1.02, 6.43, 35.76], [-0.16, 3.83, 35.76], [-1.02, 2.48, 33.6], [-0.16, 7.79, 33.6], [-1.0, 6.41, 31.44], [-0.17, 3.81, 31.44], [-1.02, 2.55, 29.2], [-0.15, 7.78, 29.29], [-1.13, 6.44, 27.19], [-0.19, 3.88, 27.06], [2.24, 3.42, 48.09], [-3.8, 6.36, 48.87], [-4.53, 5.14, 46.6], [3.39, 5.18, 46.5], [2.51, 3.78, 44.36], [-3.7, 6.45, 44.38], [-4.55, 5.12, 42.21], [3.37, 5.15, 42.22], [2.51, 3.8, 40.06], [-3.69, 6.47, 40.06], [-4.55, 5.12, 37.91], [3.37, 5.15, 37.91], [2.51, 3.8, 35.76], [-3.69, 6.47, 35.76], [-4.55, 5.12, 33.6], [3.37, 5.15, 33.6], [2.5, 3.81, 31.45], [-3.68, 6.49, 31.48], [-4.54, 5.05, 29.39], [3.41, 5.21, 29.33], [2.26, 3.41, 27.76], [-3.76, 6.29, 27.23]], "relaxed_positions_A": [[-1.76, 7.15, 7.13], [-3.53, 8.54, 7.53], [-1.76, 5.98, 7.44], [-5.3, 4.78, 7.78], [-3.53, 3.13, 9.88], [-5.3, 4.62, 10.22], [-3.53, 7.25, 10.29], [-3.53, 6.09, 10.7], [-5.3, 4.31, 12.58], [-3.53, 5.81, 13.05], [-1.77, 8.45, 13.05], [-1.77, 7.31, 13.53], [0.0, 5.49, 15.4], [-1.77, 6.99, 15.87], [-3.53, 9.63, 15.87], [-3.53, 8.5, 16.35], [-1.77, 6.68, 18.22], [-3.53, 8.18, 18.7], [-1.77, 5.54, 18.7], [-5.3, 4.41, 19.17], [-3.54, 2.62, 21.05], [-5.28, 4.07, 21.54], [-3.54, 6.72, 21.55], [-3.55, 5.6, 22.04], [-1.79, 8.97, 24.04], [-3.6, 5.33, 24.45], [-1.43, 8.03, 24.74], [-1.04, 7.09, 25.42], [-5.3, 7.15, 7.13], [0.0, 3.27, 7.53], [-5.3, 5.98, 7.44], [1.77, 4.78, 7.78], [-3.53, 8.4, 9.88], [1.77, 4.62, 10.22], [-0.0, 1.98, 10.29], [0.0, 0.82, 10.7], [1.77, 4.31, 12.58], [0.0, 0.54, 13.05], [1.77, 3.17, 13.05], [-5.3, 7.31, 13.53], [-3.53, 5.49, 15.4], [-5.3, 6.99, 15.87], [0.0, 4.36, 15.87], [0.0, 3.22, 16.35], [-5.3, 6.68, 18.22], [0.0, 2.91, 18.7], [-5.3, 5.54, 18.7], [1.77, 4.41, 19.17], [-3.52, 7.85, 21.06], [1.76, 4.11, 21.47], [0.02, 1.45, 21.42], [0.04, 0.28, 21.79], [1.86, 3.92, 23.83], [-0.01, 0.12, 24.15], [1.77, 2.7, 24.05], [-5.39, 6.79, 24.24], [-1.76, 1.88, 7.13], [-3.53, 3.27, 7.53], [1.77, 5.98, 7.44], [-1.76, 4.78, 7.78], [-0.0, 3.13, 9.88], [-1.77, 4.62, 10.22], [-0.0, 7.25, 10.29], [0.0, 6.09, 10.7], [-1.77, 4.31, 12.58], [0.0, 5.81, 13.05], [-1.77, 3.17, 13.05], [-1.77, 2.04, 13.53], [0.0, 0.22, 15.4], [-1.77, 1.72, 15.87], [-3.53, 4.36, 15.87], [-3.53, 3.22, 16.35], [-1.77, 1.4, 18.22], [-3.53, 2.91, 18.7], [1.77, 5.54, 18.7], [-1.77, 4.41, 19.17], [-0.01, 2.62, 21.05], [-1.79, 4.13, 21.53], [-0.02, 6.76, 21.51], [-0.03, 5.62, 21.96], [-1.85, 3.97, 23.88], [0.06, 5.29, 24.3], [-1.78, 2.76, 24.18], [-1.72, 1.58, 24.44], [-1.29, 6.09, 48.06], [-0.27, 3.76, 48.84], [-1.0, 2.53, 46.57], [-0.14, 7.85, 46.46], [-1.02, 6.45, 44.33], [-0.17, 3.85, 44.35], [-1.02, 2.51, 42.18], [-0.16, 7.82, 42.18], [-1.02, 6.47, 40.03], [-0.16, 3.87, 40.03], [-1.02, 2.51, 37.88], [-0.16, 7.82, 37.88], [-1.02, 6.47, 35.72], [-0.16, 3.87, 35.72], [-1.02, 2.51, 33.57], [-0.16, 7.82, 33.57], [-1.0, 6.46, 31.41], [-0.17, 3.85, 31.41], [-1.02, 2.57, 29.21], [-0.15, 7.83, 29.26], [-1.12, 6.47, 27.19], [-0.23, 3.9, 27.03], [2.24, 3.45, 48.06], [-3.8, 6.39, 48.84], [-4.53, 5.17, 46.57], [3.39, 5.21, 46.46], [2.51, 3.82, 44.33], [-3.7, 6.48, 44.35], [-4.55, 5.15, 42.18], [3.37, 5.19, 42.18], [2.52, 3.83, 40.03], [-3.69, 6.5, 40.03], [-4.55, 5.15, 37.88], [3.37, 5.19, 37.88], [2.52, 3.83, 35.72], [-3.69, 6.5, 35.72], [-4.55, 5.15, 33.57], [3.37, 5.19, 33.57], [2.5, 3.84, 31.43], [-3.68, 6.53, 31.44], [-4.55, 5.09, 29.36], [3.39, 5.23, 29.27], [2.26, 3.49, 27.63], [-3.75, 6.34, 27.17]], "largest_force_eV_per_A": 0.065}, "run_times": ["structure search with the learned potential PET-MAD and D3 (128 atoms): 439 s on 16 vCPUs (AMD EPYC).", "r²SCAN+rVV10 potentials and edges of a bulk crystal in our DFT code, 2 runs (2 to 4 atoms): 4 to 8 s each on 16 vCPUs (AMD EPYC).", "HSE06 band edges of a bulk crystal in our DFT code, 2 runs (2 to 4 atoms): 6 to 15 s each on 16 vCPUs (AMD EPYC).", "r²SCAN+rVV10 relaxation of a slab in our DFT code, 3 runs (44 to 128 atoms): 45 to 752 s each on 16 vCPUs (AMD EPYC, Intel Xeon).", "r²SCAN+rVV10 single point of a slab in our DFT code, 3 runs (44 to 128 atoms): 45 to 419 s each on 16 vCPUs (Intel Xeon)."]}